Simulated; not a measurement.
{"property": "segregation of a dopant, solute or vacancy to a planar fault", "host": "W", "host_structure": "bcc", "fault": "coherent twin boundary on (1 1 2)", "guest": "Zr on a site of W", "series": ["Guests on sites of W at the coherent twin boundary on (1 1 2) in bcc W"], "definition": "A segregation energy is that of the cell with the guest at a site, less that with it at the reference, 9.1 Å from the fault's middle. A negative one means that the fault binds the guest. The crystal is mirrored across the boundary.", "method": "r²SCAN, with plane waves and PAW, in a fixed periodic cell of 168 sites, in which the faults lie 18 Å apart and the guest 9.0 Å from its images. The learned potential PET-MAD, which knows no charge, relaxed 15 starts, with the guest or its neighbours pushed off each site. r²SCAN relaxed every atom, from each ideal site, keeping each start's symmetry, with each grain's centre held sideways, and also the joint centre of the two twin planes. The plane waves faded out smoothly about a cutoff of 330 eV, with Gaussian smearing of 0.2 eV, and energies are taken to zero width. It was relaxed on 4×4×1 k-points, and its energy is on 7×7×2. The DFT code's search for lower electronic states ran on each final structure, on the coarser mesh, and included magnetic ones. PBEsol and RPBE repeated the main sites as single points on r²SCAN's structures, at 330 and 330 eV. The structures were scaled by 0.995 for PBEsol and 1.009 for RPBE, which brings the pure host to that functional's own volume. There is no spin–orbit coupling, and no vibration or temperature. Neighbours are listed out to 3.35 Å, or to 1.22 times the nearest one's distance if that is more.", "known_errors": "These segregation energies haven't been checked against measurements. Wider or longer cells, or denser k-meshes, moved the energies of ten substitutional solutes in nonmagnetic elemental metals by 0.005 eV (5%) on average, and at most by 0.02. Larger cells weren't tried in compounds. A search with three times the starts and no symmetry changed one of 13 cases drawn at random, none of them an interstitial, by over 0.01 eV. That was Ni in TiN, by 0.06, which can leave its site in several directions. A metal's expansion is an estimate, corrected by the finer mesh's stress and a guessed stiffness, and can differ by 0.05 Å from its relaxed structure's.", "segregation_energy_on_the_site_nearest_the_fault's_middle_eV": {"r2SCAN": -0.113, "PBEsol": -0.048, "RPBE": -0.079}, "agreement": "The methods agree on the sign. They span 0.065, or 81% of their mean size.", "sites": [{"height_ang": 0.0, "segregation_energy_eV": {"r2SCAN": -0.113, "PBEsol": -0.048, "RPBE": -0.079}, "r2SCAN": {"without_the_guest": {"neighbours_ang": "2 W at 2.744, 6 W at 2.787, 4 W at 3.190, 2 W at 3.215", "bader_charge_e": 0.02}, "neighbours_ang": "1 W at 2.800, 3 W at 2.828, 4 W at 2.842, 4 W at 3.190, 2 W at 3.239", "move_off_the_site_ang": 0.02, "bader_charge_e": 1.35, "segregation_on_the_coarser_mesh_eV": -0.111}}, {"height_ang": -1.37, "segregation_energy_eV": {"r2SCAN": -0.048, "PBEsol": 0.009, "RPBE": -0.007}, "r2SCAN": {"without_the_guest": {"neighbours_ang": "1 W at 2.721, 2 W at 2.729, 3 W at 2.743, 2 W at 2.788, 1 W at 3.154, 2 W at 3.161, 2 W at 3.190", "bader_charge_e": -0.02}, "neighbours_ang": "1 W at 2.771, 3 W at 2.788, 2 W at 2.830, 2 W at 2.849, 2 W at 3.169, 1 W at 3.184, 2 W at 3.210", "move_off_the_site_ang": 0.07, "bader_charge_e": 1.27, "segregation_on_the_coarser_mesh_eV": -0.049}}, {"height_ang": -2.63, "segregation_energy_eV": {"r2SCAN": 0.079}, "r2SCAN": {"without_the_guest": {"neighbours_ang": "2 W at 2.729, 3 W at 2.743, 2 W at 2.752, 1 W at 2.785, 4 W at 3.163, 1 W at 3.172, 1 W at 3.215", "bader_charge_e": 0.0}, "neighbours_ang": "2 W at 2.776, 1 W at 2.783, 1 W at 2.788, 1 W at 2.795, 2 W at 2.800, 1 W at 2.834, 4 W at 3.178, 1 W at 3.198, 1 W at 3.224", "move_off_the_site_ang": 0.01, "bader_charge_e": 1.29, "segregation_on_the_coarser_mesh_eV": 0.073}}, {"height_ang": -7.81, "segregation_energy_eV": {"r2SCAN": 0.018}, "r2SCAN": {"without_the_guest": {"neighbours_ang": "7 W at 2.745, 1 W at 2.749, 6 W at 3.170", "bader_charge_e": 0.0}, "neighbours_ang": "6 W at 2.789, 2 W at 2.797, 6 W at 3.185", "move_off_the_site_ang": 0.0, "bader_charge_e": 1.3, "segregation_on_the_coarser_mesh_eV": 0.02}}, {"height_ang": -9.11, "role": "the reference", "stands_at_eV": 0.0, "r2SCAN": {"without_the_guest": {"neighbours_ang": "8 W at 2.745, 6 W at 3.169", "bader_charge_e": 0.0}, "neighbours_ang": "6 W at 2.789, 2 W at 2.795, 6 W at 3.184", "move_off_the_site_ang": 0.0, "bader_charge_e": 1.3}}], "relaxation_volume_at_the_reference_from_the_cell's_pressure_r2SCAN_ang3": 4.3, "clean_fault_r2SCAN": {"energy_mJ_per_m2": 827, "expansion_along_the_normal_ang": 0.09, "volume_for_each_site_ang3": 16.0}, "perfect_crystal_r2SCAN": {"space_group": "Im-3m (229)", "unstrained_cell_to_which_the_indices_refer": {"a_ang": 3.169, "b_ang": 3.169, "c_ang": 3.169, "alpha": 90.0, "beta": 90.0, "gamma": 90.0}, "bulk_modulus_at_fixed_shape_and_sites_GPa": 319}, "structures_r2SCAN": {"about": "The atoms are those nearest the guest, in Å from it, with z along the fault's normal.", "cell_ang": [[0.0, -8.963, 0.0], [8.233, 4.482, 0.0], [0.0, 0.0, 36.425]], "at_a_height_of_0.0_ang": ["Zr 0.000 0.000 0.000", "W -2.800 0.000 0.000", "W -0.896 0.000 -2.681", "W -0.896 0.000 2.681", "W 2.831 0.000 0.000", "W 0.971 -2.278 -1.395", "W 0.971 -2.278 1.395", "W 0.971 2.278 -1.395", "W 0.971 2.278 1.395", "W -1.801 2.243 -1.381", "W -1.801 2.243 1.381", "W -1.801 -2.243 -1.381", "W -1.801 -2.243 1.381", "W 1.860 0.000 -2.652", "W 1.860 0.000 2.652", "W 0.016 4.482 0.000", "W -3.638 0.000 -2.649", "W -3.638 0.000 2.649", "W 3.700 -2.238 -1.379", "W 3.700 -2.238 1.379", "W 3.700 2.238 -1.379", "W 3.700 2.238 1.379", "W 0.042 -2.246 -3.952", "W 0.042 -2.246 3.952", "W 0.042 2.246 -3.952", "W 0.042 2.246 3.952"], "at_the_reference": ["Zr 0.000 0.000 0.000", "W 2.786 0.000 -0.002", "W -2.786 0.000 0.002", "W -0.927 2.278 1.319", "W 0.927 2.278 -1.319", "W -0.927 -2.278 1.319", "W 0.927 -2.278 -1.319", "W -0.932 0.000 -2.636", "W 0.932 0.000 2.636", "W -1.840 2.247 -1.304", "W 1.840 2.247 1.304", "W -1.840 -2.247 -1.304", "W 1.840 -2.247 1.304", "W -1.829 0.000 2.607", "W 1.829 0.000 -2.607", "W 0.000 -4.482 0.000", "W -3.657 -2.241 1.305", "W 3.657 2.241 -1.305", "W -3.657 2.241 1.305", "W 3.657 -2.241 -1.305", "W 3.671 0.000 2.600", "W -3.671 0.000 -2.600", "W 0.007 2.246 3.901", "W -0.007 2.246 -3.901", "W 0.007 -2.246 3.901", "W -0.007 -2.246 -3.901"]}, "run_times": ["r²SCAN relaxation of the perfect crystal, in the DFT code (1 atoms): 11 s on 8 vCPUs (AMD EPYC).", "a search of a boundary's structures on the learned potential PET-MAD (28 atoms): 39 s on 16 vCPUs (Intel Xeon).", "r²SCAN relaxation of a fault, with single points of it and of the perfect crystal, in the DFT code (28 atoms): 978 s on 16 vCPUs (AMD EPYC).", "a search of a guest's sites and forms on the learned potential PET-MAD (168 atoms): 57 s on 16 vCPUs (AMD EPYC).", "r²SCAN runs of the wide cell without a guest, in the DFT code, 2 runs (168 atoms): 189 to 742 s each on 16 vCPUs (AMD EPYC, AMD EPYC 9755).", "r²SCAN relaxation and single point of a guest at one site, in the DFT code, 5 runs (168 atoms): 1,971 to 3,451 s each on 32 vCPUs (AMD EPYC 9755, Intel Xeon).", "PBEsol search for the perfect crystal's volume, in the DFT code (1 atoms): 5 s on 8 vCPUs (AMD EPYC).", "PBEsol single points on r²SCAN's structures, in the DFT code, 3 runs (168 atoms): 1,315 to 5,692 s each on 16 vCPUs (AMD EPYC, Intel Xeon, Intel Xeon 6975P-C).", "RPBE search for the perfect crystal's volume, in the DFT code (1 atoms): 5 s on 8 vCPUs (AMD EPYC).", "RPBE single points on r²SCAN's structures, in the DFT code, 3 runs (168 atoms): 1,404 to 1,761 s each on 16 vCPUs (Intel Xeon)."]}